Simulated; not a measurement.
{"formula": "FrHgF5", "space_group": "Imma", "property": "band gap", "method": {"name": "HSE06, without phonons or spin–orbit coupling", "program": "dft", "known_error": "In our tests on 27 semiconductors to which it gave under 1 eV, HSE06 missed the measured gap by 0.2 eV on average."}, "notes": ["HSE06 with spin–orbit coupling isn't set up here for magnets.", "Spin–orbit coupling, which is left out, may change this gap.", "Coordinates of k are in the reciprocal axes of the conventional cell.", "The remaining notes are on the crystal's structure and ground state.", "Nearly all the compounds of Fr from which the hull is built are copies of like elements' compounds, so a missing competing phase is likelier than usual.", "Without a U, r²SCAN can turn an insulating oxide or halide with moments into a metal.", "r²SCAN can give a metal moments that are too large, or that the real one lacks, and can choose the wrong order."], "caution": "Some of these results are doubtful; see the notes after them.", "structure": {"cell": {"a": 8.098, "b": 9.128, "c": 8.11}, "sites": [["Fr", "4e", 0, 0.25, 0.4541], ["Hg", "4a", 0, 0, 0], ["F", "4e", 0, 0.25, 0.082], ["F", "8f", 0.2403, 0, 0], ["F", "8h", 0, 0.0495, 0.767]], "relaxed_in": "r²SCAN", "starting_structure": "a guess, made by putting other elements into another crystal's structure, with its cell estimated from like compounds, by learned potentials and a fit to DFT's volumes"}, "values": {"band_gap_eV": 0.84, "gap_type": "direct", "valence_top_at": "zone-boundary point k = (0, 1, 0)", "conduction_bottom_at": "zone-boundary point k = (0, 1, 0)", "least_direct_gap_eV": 0.84, "band_gap_with_spin_orbit_eV": null}, "ground_state": {"method": "r²SCAN", "program": "dft", "energy_above_hull_meV_per_atom": 3, "band_gap_eV": 0.0, "band_gap_with_spin_orbit_eV": 0.0, "magnetic_order": "ferromagnetic", "kind_of_order_is_decided_in_this_method": false}, "notes_on_the_results": {"notes": ["HSE06 loses the moments that r²SCAN has, so its result is for a state without any.", "The structure was relaxed as a metal's, since r²SCAN leaves it no gap.", "The remaining notes are on the crystal's structure and ground state.", "The crystal's relaxation moved far from the starting structure.", "The magnetic order is undecided, since the lowest states are too close to rank with confidence.", "Spin–orbit coupling takes the ground state's density of states at the Fermi level from 0.42 to 0.31 per eV per atom."]}, "run_times": {"this_property": ["HSE06 single point with band energies, 2 runs (14 atoms, 45 k-points, spin-polarised): 42 s (bands at 4 k-points) and 59 s (bands at 11 k-points) on 32 vCPUs (Intel Xeon)."]}}